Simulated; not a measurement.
{"formula": "Y2GeRuO8", "space_group": "C2", "property": "magnetic ground state among collinear orders", "method": {"name": "r²SCAN", "program": "dft", "known_error": "On insulators without a U in our tests, it told rightly whether a magnet has a net moment or is an antiferromagnet in 124 of 135, missed measured ordered moments by 0.4 μB on average, and gave an order to 9 of 22 that really have none. Its competing phases and elements may have used any of our builds. Put on one zero, their energies agreed within 0.13 meV per atom in nine of ten, but about one magnetic run in fifty ended in another state."}, "notes": ["The moments are spins alone, and a site's is that within a sphere whose radius is about 0.4 of its atom's shortest bond. That holds only a third to three quarters of a 4d or 5d ion's spin.", "A label such as O1 counts that element's sites, in the structure's order."], "caution": "Some of these results are doubtful; see the notes after them.", "values": {"magnetic_order": "antiferromagnetic", "kind_of_order_is_decided_in_this_method": true, "net_moment_μB_per_formula_unit": 0.0, "site_moments_μB": {"Ru": [0.86, -0.86], "O1": [0.18, -0.18], "O4": [0.1, -0.1]}, "list_of_orders": [{"order": "the ground state's order (spins opposed in all of the Ru–Ru pairs at 4.92 Å, all at 5.22 Å and none at 6.53 Å)", "energy_meV_per_magnetic_atom": -18.4}, {"order": "spins opposed in all of the Ru–Ru pairs at 4.92 Å, all at 5.22 Å and all at 6.53 Å", "energy_meV_per_magnetic_atom": -17.5}, {"order": "spins opposed in all of the Ru–Ru pairs at 4.92 Å, none at 5.22 Å and half at 6.53 Å", "energy_meV_per_magnetic_atom": -14.9}, {"order": "spins opposed in none of the Ru–Ru pairs at 4.92 Å, all at 5.22 Å and half at 6.53 Å", "energy_meV_per_magnetic_atom": -13.8}, {"order": "parallel spins", "energy_meV_per_magnetic_atom": 0}]}, "structure": {"cell": {"a": 6.92, "b": 11.075, "c": 4.92, "beta": 131.24}, "sites": [["Y", "2a", 0, 0, 0], ["Y", "2b", 0, 0.2653, 0.5], ["Ge", "2a", 0, 0.5118, 0], ["Ru", "2b", 0, 0.724, 0.5], ["O", "4c", 0.1434, 0.8337, 0.4064], ["O", "4c", 0.1571, 0.4247, 0.9], ["O", "4c", 0.2183, 0.5976, 0.4112], ["O", "4c", 0.2259, 0.1712, 0.0533]], "relaxed_in": "r²SCAN", "starting_structure": "a guess, made by putting other elements into another crystal's structure, and relaxing or resizing it with learned potentials"}, "ground_state": {"method": "r²SCAN", "program": "dft", "energy_above_hull_meV_per_atom": 18}, "notes_on_the_results": {"notes": ["By their coarse meshes of k-points, the list's energies can be several meV off.", "In a separate calculation of its elastic constants at 0 K, a strain lowered the structure's energy, so it came out mechanically unstable. These values are for it undistorted.", "Spins are opposed in all of the Ru–Ru pairs at 4.92 Å and in all at 5.22 Å. The spins form alternating (001) layers, 3.7 Å apart.", "This is the lowest state found from seven collinear starts. The list's distances and energies, per Ru, are from rougher runs with fewer k-points, on the structure relaxed from parallel spins. With the full k-points, and relaxed only where that promised a gain, this state lies 18.4 meV per Ru below parallel spins. Relaxing this order promised next to no gain, so its structure is the one to which the parallel start relaxed. The list leaves out further states, from −0.2 up.", "Without a U, the gap in r²SCAN of a compound with moments on an open d shell can be several times too narrow.", "The ground state leaves out spin–orbit coupling, which is strong on Ru, and can change or remove the moments, and with them the order and any gap."]}}